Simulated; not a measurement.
{"material": "P6₂22 NbGe₂(10-10) on F-43m InP(110)", "family": "metals on semiconductors and insulators", "design": {"substrate": "InP", "film": "NbGe2", "fit": 1}, "method": "One abrupt interface between two stoichiometric slabs in vacuum, at 0 K, with the film strained to the substrate. Indices are on the axes of each space group's standard setting. Each crystal was relaxed beforehand in r²SCAN+rVV10 in VASP. The learned potential PET-MAD ranked its faces and endings, and with D3 chose the arrangement, and but for magnetic metals and some other magnets set the film's thinning and inner displacements and each slab's far face, which DFT holds as they are. r²SCAN+rVV10 in our DFT code (PAW, 480 eV, dipole correction) relaxed up to 6 Å on each side of the interface, and the same atoms of each slab alone, for up to three pairs of endings. The values are those of the pair with the highest work of separation less the cost of its two cuts, which is the potential's less what the bare slabs gain in DFT. Band edges are those of the unstrained bulk crystals in HSE06, plus any spin–orbit shift from r²SCAN in VASP, lined up by the atoms' potentials in each slab's middle, and followed to the interface along any field there.", "check_against_measurements": {"summary": "The barriers were compared with published measurements on 249 pairs, whatever face was measured and with a pair's two barriers related by its measured gap, and were 0.45 eV off for electrons and 0.53 for holes (root mean square), with the largest misses on wide gaps. Their differences between two substrates under one metal beat predicting none, though for electrons only narrowly without the gaps of over 5 eV, but those between two metals on one substrate didn't: they were 0.44 eV off against 0.38, though 70% of those measured at 0.2 eV or more had the right sign. The works were compared with those of 62 pairs, mostly from liquid drops on ceramics or glass and then raised by 28% (the median by which the solid metals' calculated surface energies exceed their liquids' measured surface tensions), and were 0.76 J/m² too high on average, most of all on nitrides, SiC and diamond, and their differences were worse than predicting none (1.04 against 0.54 J/m²). The dipole is unchecked. Where two metals' barriers were calculated to differ by 0.65 eV or more, the measured difference was typically a third of that, so a ranking of metals is the calculation's, and may not hold in real contacts. The 25 electron barriers that were calculated at 0.6 eV or less, with 1.5 eV or more for holes, were 0.5 eV too low on average. About a fifth of the library was added after this comparison: most of its magnets, ordered alloys and semimetals, every crystal of over 24 atoms, and those with Pr, Nd or a noble gas. Eleven electron barriers with those metals, seven of them Cr's, were then 0.77 eV off, or 0.43 without Cr on BN, which was 2.2 eV too low. Three more were stopped unfinished.", "properties": {"electron barrier": {"bar": "missed, with an error in a change of substrate of 0.63 eV, against a bar of 0.40 and 1.31 for predicting no change", "least_change_taken_as_resolved": "0.65 eV"}, "hole barrier": {"bar": "missed, with an error in a change of substrate of 0.80 eV, against a bar of 0.40 and 1.71 for predicting no change", "least_change_taken_as_resolved": "0.8 eV"}}, "failed": {"a barrier's change between two metals on one substrate": "an error of 0.44 eV, against a bar of 0.40 and 0.38 for predicting no change", "work of separation": "an error in a change of 1.04 J/m², against a bar of 0.45 and 0.54 for predicting no change"}}, "known_limit": "Against measurements of liquid metals on crystals with a gap, this method's works of separation did worse than predicting no change. They are those of ideal, clean faces, and can be many times the measured ones, above all on diamond, SiC and nitrides. Our DFT code often warns that a k-mesh, which is shifted off Γ, lacks the crystal's symmetry. For 107 bulk crystals with that warning, the HSE06 gaps were within 0.1 eV of VASP's. Its effect on the slabs is untested.", "warnings": ["Nothing tests how far the two crystals would react in time, or whether this interface could be grown. Other faces, endings or oxygen contents can give very different values."], "substrate": {"formula": "InP", "space_group": "F-43m", "lattice_lengths_A": [5.886, 5.886, 5.886], "face": "(110)", "cells_in_the_ending": 1, "outer_planes_before_relaxing": "InP, InP at 2.1 Å", "on_the_relaxed_bare_face": "each element's outermost atom lies at a depth of 0.0 Å for P and 0.7 Å for In", "hse06_gap_eV": 1.38, "r2scan_rvv10_gap_without_spin_orbit_coupling_eV": 1.06, "spin_orbit_coupling_included": true, "bare_ionisation_energy_eV": 5.61, "bare_electron_affinity_eV": 4.23}, "film": {"formula": "NbGe2", "space_group": "P6_222", "lattice_lengths_A": [4.957, 4.957, 6.768], "face": "(10-10)", "cells_in_the_ending": 1, "outer_planes_before_relaxing": "Nb, Ge₂ at 0.7 Å, Ge at 1.4 Å, Nb₂ at 2.1 Å", "on_the_relaxed_bare_face": "each element's outermost atom lies at a depth of 0.0 Å for Nb and 0.2 Å for Ge", "note": "The lattice lengths are the unstrained crystal's, and the bare levels the strained film's.", "bare_work_function_eV": 3.8}, "fit": "3 cells of NbGe₂(10-10) on 4 of InP(110), with [1-21-3] along [1-10], in 98.0 Å² and 169 atoms; the film is strained by +0.4% and −3.0% in the plane and +0.7% along its normal", "values": {"electron_barrier_eV": 0.41, "hole_barrier_eV": 0.97, "work_of_separation_J_per_m2": 1.55, "shortest_distance_across_A": 2.37, "interface_dipole_eV": -0.85}, "standard_errors": {}, "definitions": {"electron_barrier_eV": "The substrate's conduction edge less the Fermi level.", "hole_barrier_eV": "The Fermi level less the substrate's valence edge.", "work_of_separation_J_per_m2": "The energy to part the interface into two relaxed slabs, with the film still strained.", "shortest_distance_across_A": "The shortest distance between an atom of the substrate and one of the film.", "interface_dipole_eV": "How far joining raises the film's levels against the substrate's, from where a common vacuum level puts them."}, "search": ["the learned potential PET-MAD, with D3's dispersion, relaxed 32 placings of 2 pairs of endings, and has a work of separation of 1.67 J/m² for this one", "InP ends, before relaxing and in one cell of its face, in InP, InP at 2.1 Å", "NbGe₂ ends, before relaxing and in one cell of its face, in Nb, Ge₂ at 0.7 Å, Ge at 1.4 Å, Nb₂ at 2.1 Å", "NbGe₂ is chiral, and the search may have laid it in either hand"], "other_endings": ["in the same DFT with NbGe₂ ending in Ge₂, Ge at 0.7 Å, Nb₂ at 1.4 Å, Ge at 2.2 Å, which ranks 0.45 J/m² behind: electron barrier 0.56 eV, hole barrier 0.82 eV, dipole −0.18 eV and work of separation 1.11 J/m², with a bare work function of 4.61 eV for NbGe₂ and Ge–P nearest across (its joined cell's furthest atom, of In, moved 0.54 Å)"], "bonding": "shortest distance across 2.37 Å (Ge–P, the film's atom first); contacts within 1.17 times their covalent radii and 0.7 Å of both atoms' shortest: Ge–P 2.0 per nm² at 2.37–2.44 Å, Nb–P 4.1 per nm² at 2.49–2.68 Å, Ge–In 5.1 per nm² at 2.69–3.04 Å, Nb–In 4.1 per nm² at 3.00–3.07 Å", "structure": {"cell_A": [[8.324, 0.0, 0.0], [0.0, 11.772, 0.0], [0.0, 0.0, 48.0]], "symbols": "In P In P In P In P In P In P In P In P In P In P In P In P In P In P In P In P In P In P In P In P In P In P In P In P In P In P In P In P In P In P In P In P In P In P In P In P In P In P In P In P In P In P In P In P Ge Ge Ge Nb Nb Ge Ge Ge Nb Ge Ge Ge Nb Nb Ge Ge Ge Nb Ge Ge Ge Nb Nb Ge Ge Ge Nb Ge Ge Ge Nb Nb Ge Ge Ge Nb Ge Ge Ge Nb Nb Ge Ge Ge Nb Ge Ge Ge Nb Nb Ge Ge Ge Nb Ge Ge Ge Nb Nb Ge Ge Ge Nb Ge Ge Ge Nb Nb Ge Ge Ge Nb Ge Ge Ge Nb Nb Ge Ge Ge Nb", "substrate_atoms": 88, "positions_from_the_learned_potential_A": [[8.32, 11.35, 7.19], [2.08, 4.23, 6.53], [2.08, 2.93, 8.75], [0.0, 1.47, 8.85], [0.0, 11.75, 10.94], [2.08, 4.38, 10.88], [2.08, 2.94, 12.99], [0.0, 1.47, 12.99], [0.0, 0.0, 15.07], [2.08, 4.41, 15.07], [2.08, 2.94, 17.15], [0.0, 1.47, 17.15], [0.0, 0.0, 19.23], [2.08, 4.41, 19.23], [2.08, 2.94, 21.31], [0.0, 1.47, 21.31], [8.3, 0.04, 23.41], [2.06, 4.41, 23.41], [2.04, 2.91, 25.47], [8.3, 1.43, 25.58], [8.32, 11.42, 27.4], [2.09, 4.19, 27.69], [8.32, 5.47, 7.19], [2.08, 10.12, 6.53], [2.08, 8.82, 8.75], [0.0, 7.35, 8.85], [0.0, 5.87, 10.94], [2.08, 10.27, 10.88], [2.08, 8.83, 12.99], [0.0, 7.36, 12.99], [0.0, 5.89, 15.07], [2.08, 10.3, 15.07], [2.08, 8.83, 17.15], [0.0, 7.36, 17.15], [0.0, 5.89, 19.23], [2.08, 10.3, 19.23], [2.08, 8.83, 21.31], [0.0, 7.36, 21.31], [8.28, 5.85, 23.38], [2.09, 10.39, 23.32], [2.12, 8.79, 25.25], [8.32, 7.39, 25.41], [0.75, 6.62, 27.72], [2.08, 9.89, 27.52], [4.16, 11.35, 7.19], [6.24, 4.23, 6.53], [6.25, 2.93, 8.75], [4.16, 1.47, 8.85], [4.16, 11.75, 10.94], [6.24, 4.38, 10.88], [6.24, 2.94, 12.99], [4.16, 1.47, 12.99], [4.16, 0.0, 15.07], [6.24, 4.41, 15.07], [6.24, 2.94, 17.15], [4.16, 1.47, 17.15], [4.16, 0.0, 19.23], [6.24, 4.41, 19.23], [6.24, 2.94, 21.31], [4.16, 1.47, 21.31], [4.21, 0.02, 23.37], [6.26, 4.32, 23.48], [6.26, 3.01, 25.73], [4.16, 1.56, 25.4], [3.78, 11.72, 27.27], [6.51, 4.75, 27.68], [4.16, 5.47, 7.19], [6.24, 10.12, 6.53], [6.25, 8.82, 8.75], [4.16, 7.35, 8.85], [4.16, 5.87, 10.94], [6.24, 10.27, 10.88], [6.24, 8.83, 12.99], [4.16, 7.36, 12.99], [4.16, 5.89, 15.07], [6.24, 10.3, 15.07], [6.24, 8.83, 17.15], [4.16, 7.36, 17.15], [4.16, 5.89, 19.23], [6.24, 10.3, 19.23], [6.24, 8.83, 21.31], [4.16, 7.36, 21.31], [4.2, 5.81, 23.35], [6.25, 10.29, 23.41], [6.18, 8.76, 25.44], [4.15, 7.26, 25.41], [4.09, 6.1, 27.74], [5.98, 10.31, 27.5], [0.32, 8.19, 41.47], [5.45, 8.0, 41.47], [2.88, 8.09, 40.8], [1.69, 10.35, 40.03], [4.07, 5.84, 40.03], [4.27, 10.06, 39.5], [5.43, 7.8, 38.65], [0.34, 8.39, 38.65], [2.88, 8.09, 37.86], [1.74, 10.4, 37.22], [4.03, 5.78, 37.23], [4.27, 10.06, 36.54], [0.32, 8.43, 35.76], [5.44, 7.76, 35.76], [2.88, 8.09, 35.0], [4.05, 5.83, 34.3], [1.71, 10.36, 34.32], [4.27, 10.06, 33.63], [0.35, 8.42, 32.9], [5.38, 7.77, 32.86], [2.87, 8.08, 32.21], [1.74, 10.38, 31.56], [4.0, 5.78, 31.5], [4.25, 10.04, 30.63], [5.27, 7.67, 29.91], [0.29, 8.54, 30.08], [2.73, 8.21, 29.39], [3.1, 0.34, 41.47], [8.22, 0.15, 41.47], [5.66, 0.24, 40.8], [4.47, 2.5, 40.03], [6.84, 9.76, 40.03], [7.04, 2.21, 39.5], [8.2, 11.73, 38.65], [3.11, 0.54, 38.65], [5.65, 0.25, 37.86], [4.52, 2.56, 37.22], [6.8, 9.71, 37.23], [7.04, 2.21, 36.54], [3.1, 0.58, 35.76], [8.21, 11.68, 35.76], [5.66, 0.25, 35.0], [6.83, 9.75, 34.31], [4.49, 2.52, 34.31], [7.05, 2.22, 33.62], [3.15, 0.58, 32.88], [8.19, 11.69, 32.93], [5.67, 0.26, 32.25], [4.52, 2.55, 31.49], [6.81, 9.75, 31.54], [7.08, 2.18, 30.51], [8.32, 11.67, 30.07], [3.29, 0.74, 29.89], [5.82, 0.03, 29.45], [5.87, 4.26, 41.47], [2.67, 4.08, 41.47], [0.11, 4.17, 40.8], [7.24, 6.42, 40.03], [1.29, 1.92, 40.03], [1.49, 6.13, 39.5], [2.65, 3.88, 38.65], [5.89, 4.46, 38.65], [0.1, 4.17, 37.86], [7.29, 6.48, 37.22], [1.25, 1.86, 37.23], [1.5, 6.13, 36.54], [5.87, 4.51, 35.76], [2.66, 3.83, 35.76], [0.11, 4.17, 35.0], [1.29, 1.9, 34.29], [7.25, 6.44, 34.29], [1.49, 6.12, 33.62], [5.9, 4.51, 32.9], [2.64, 3.82, 32.9], [0.1, 4.17, 32.19], [7.2, 6.47, 31.46], [1.31, 1.87, 31.47], [1.45, 6.17, 30.61], [2.63, 3.73, 29.98], [5.86, 4.5, 29.99], [0.09, 4.21, 29.38]], "relaxed_positions_A": [[8.32, 11.35, 7.19], [2.08, 4.23, 6.53], [2.08, 2.93, 8.75], [0.0, 1.47, 8.85], [0.0, 11.75, 10.94], [2.08, 4.38, 10.88], [2.08, 2.94, 12.99], [0.0, 1.47, 12.99], [0.0, 0.0, 15.07], [2.08, 4.41, 15.07], [2.08, 2.94, 17.15], [0.0, 1.47, 17.15], [0.0, 0.0, 19.23], [2.08, 4.41, 19.23], [2.08, 2.94, 21.31], [0.0, 1.47, 21.31], [8.3, 0.02, 23.4], [2.06, 4.41, 23.41], [2.05, 2.9, 25.47], [8.31, 1.42, 25.55], [8.28, 11.45, 27.41], [2.1, 4.21, 27.67], [8.32, 5.47, 7.19], [2.08, 10.12, 6.53], [2.08, 8.82, 8.75], [0.0, 7.35, 8.85], [0.0, 5.87, 10.94], [2.08, 10.27, 10.88], [2.08, 8.83, 12.99], [0.0, 7.36, 12.99], [0.0, 5.89, 15.07], [2.08, 10.3, 15.07], [2.08, 8.83, 17.15], [0.0, 7.36, 17.15], [0.0, 5.89, 19.23], [2.08, 10.3, 19.23], [2.08, 8.83, 21.31], [0.0, 7.36, 21.31], [8.28, 5.85, 23.38], [2.11, 10.38, 23.33], [2.11, 8.78, 25.26], [8.32, 7.38, 25.41], [0.7, 6.62, 27.75], [2.04, 9.91, 27.53], [4.16, 11.35, 7.19], [6.24, 4.23, 6.53], [6.25, 2.93, 8.75], [4.16, 1.47, 8.85], [4.16, 11.75, 10.94], [6.24, 4.38, 10.88], [6.24, 2.94, 12.99], [4.16, 1.47, 12.99], [4.16, 0.0, 15.07], [6.24, 4.41, 15.07], [6.24, 2.94, 17.15], [4.16, 1.47, 17.15], [4.16, 0.0, 19.23], [6.24, 4.41, 19.23], [6.24, 2.94, 21.31], [4.16, 1.47, 21.31], [4.22, 0.04, 23.4], [6.25, 4.32, 23.46], [6.31, 3.04, 25.73], [4.19, 1.57, 25.45], [3.78, 11.7, 27.3], [6.56, 4.81, 27.66], [4.16, 5.47, 7.19], [6.24, 10.12, 6.53], [6.25, 8.82, 8.75], [4.16, 7.35, 8.85], [4.16, 5.87, 10.94], [6.24, 10.27, 10.88], [6.24, 8.83, 12.99], [4.16, 7.36, 12.99], [4.16, 5.89, 15.07], [6.24, 10.3, 15.07], [6.24, 8.83, 17.15], [4.16, 7.36, 17.15], [4.16, 5.89, 19.23], [6.24, 10.3, 19.23], [6.24, 8.83, 21.31], [4.16, 7.36, 21.31], [4.19, 5.81, 23.36], [6.25, 10.29, 23.41], [6.18, 8.78, 25.47], [4.15, 7.25, 25.42], [4.05, 6.09, 27.76], [5.96, 10.28, 27.56], [0.32, 8.2, 41.5], [5.44, 8.01, 41.5], [2.88, 8.1, 40.83], [1.69, 10.35, 40.06], [4.06, 5.85, 40.06], [4.27, 10.06, 39.53], [5.42, 7.81, 38.68], [0.33, 8.39, 38.68], [2.88, 8.1, 37.89], [1.74, 10.41, 37.25], [4.02, 5.79, 37.25], [4.27, 10.06, 36.57], [0.32, 8.44, 35.78], [5.43, 7.76, 35.79], [2.88, 8.1, 35.03], [4.05, 5.82, 34.32], [1.7, 10.38, 34.34], [4.27, 10.06, 33.62], [0.36, 8.44, 32.91], [5.39, 7.75, 32.88], [2.88, 8.07, 32.24], [1.75, 10.39, 31.56], [4.0, 5.77, 31.51], [4.26, 10.04, 30.67], [5.27, 7.67, 29.9], [0.29, 8.53, 30.08], [2.72, 8.2, 29.44], [3.09, 0.35, 41.5], [8.22, 0.16, 41.5], [5.66, 0.25, 40.83], [4.47, 2.51, 40.06], [6.84, 9.77, 40.06], [7.04, 2.22, 39.53], [8.2, 11.73, 38.68], [3.11, 0.55, 38.68], [5.65, 0.25, 37.89], [4.51, 2.56, 37.25], [6.8, 9.72, 37.25], [7.04, 2.22, 36.57], [3.1, 0.59, 35.78], [8.21, 11.69, 35.79], [5.65, 0.25, 35.03], [6.83, 9.74, 34.33], [4.48, 2.54, 34.32], [7.05, 2.22, 33.64], [3.14, 0.6, 32.91], [8.17, 11.69, 32.93], [5.65, 0.28, 32.27], [4.53, 2.58, 31.48], [6.79, 9.78, 31.54], [7.05, 2.18, 30.55], [8.3, 11.63, 30.1], [3.29, 0.76, 29.91], [5.81, 0.06, 29.51], [5.87, 4.27, 41.5], [2.67, 4.08, 41.5], [0.11, 4.18, 40.83], [7.24, 6.43, 40.06], [1.29, 1.92, 40.06], [1.49, 6.14, 39.53], [2.65, 3.89, 38.68], [5.88, 4.47, 38.68], [0.1, 4.18, 37.89], [7.29, 6.49, 37.25], [1.25, 1.87, 37.25], [1.49, 6.14, 36.57], [5.87, 4.51, 35.78], [2.66, 3.84, 35.79], [0.1, 4.18, 35.03], [1.29, 1.9, 34.32], [7.24, 6.46, 34.31], [1.48, 6.13, 33.64], [5.91, 4.53, 32.91], [2.62, 3.82, 32.9], [0.09, 4.18, 32.2], [7.22, 6.51, 31.44], [1.29, 1.84, 31.47], [1.48, 6.13, 30.63], [2.63, 3.6, 29.9], [5.88, 4.6, 29.99], [0.08, 4.18, 29.43]], "largest_force_eV_per_A": 0.028}, "run_times": ["structure search with the learned potential PET-MAD and D3 (169 atoms): 462 s on 16 vCPUs (AMD EPYC).", "r²SCAN+rVV10 potentials and edges of a bulk crystal in our DFT code (2 atoms): 13 s on 16 vCPUs (Intel Xeon).", "HSE06 band edges of a bulk crystal in our DFT code (2 atoms): 19 s on 16 vCPUs (Intel Xeon).", "r²SCAN+rVV10 relaxation of a slab in our DFT code, 5 runs (81 to 169 atoms): 56 to 449 s each on 16 vCPUs (AMD EPYC, Intel Xeon).", "r²SCAN+rVV10 single point of a slab in our DFT code, 2 runs (169 atoms): 281 to 312 s each on 60 vCPUs (Intel Xeon).", "r²SCAN+rVV10 single point of a slab in our DFT code, 3 runs (81 to 88 atoms): 65 to 152 s each on 16 vCPUs (AMD EPYC)."]}